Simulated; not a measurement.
{"property": "how strain changes a point defect's energies", "host": "bixbyite In2O3", "formula": "In2O3", "defect": "F on a site of O paired with Mg on a site of In", "symbol": "F_O–Mg_In", "method": "Plane-wave PAW DFT, in a supercell of 160 sites with one k-point away from Γ, Gaussian smearing of 0.01 eV and no symmetry, at 0 K and without vibrations, dispersion or spin–orbit coupling. Each charge starts from its own lowest site, structure and spin, which a search of many sites, rebonded shapes and random moves had found in r²SCAN and HSE06, without strain and with an older build. HSE06 relaxed the atoms to 0.005 eV/Å without strain, and to 0.01 at each strain of the series. DD-r²SCAN, r²SCAN and HSEsol each moved the atoms again, without strain. Each method has its own lattice and elastic constants, and its cutoff's middle is 510 eV in HSE06, 570 eV in DD-r²SCAN, 570 eV in r²SCAN and 570 eV in HSEsol. DD-r²SCAN is a dielectric-dependent global hybrid on r²SCAN, whose 23.2% of exact exchange is the inverse of r²SCAN's optical permittivity. Each relaxed cell was searched for lower electronic states, with an open shell's net spin held. A strained one starts from the unstrained structure and magnetic order, so another form may come lower under strain. Dipoles come from the stress less the perfect supercell's, averaged over the defect's own symmetry. Charged formation energies have Kumagai and Oba's correction, with r²SCAN's static permittivity and its slope in the strain. Their dipoles take the band edge's own slope, in place of the program's estimated offset.", "known_error": "Against measurements, and as a share of their mean size, HSE06 missed the volumes of 12 dopants in Si, Ge, GaAs and diamond by 20% on average, the pressure shifts of 16 levels in Si, Ge, GaAs and InP by 19%, and the traceless dipoles of 6 defects in Si and diamond by 26%, with every clear sign right. Most of those levels' shifts are largely the band's own. No other host was checked, and so no oxide or nitride.", "definitions": "Strain and stress are positive in tension. The conventional cell's a lies along x and its b in the plane of x and y, and tensors are listed as xx, yy, zz, yz, xz and xy. The elastic dipole is minus the formation energy's slope in the strain, with the atoms' chemical potentials fixed. The relaxation volume is that energy's slope in the pressure, where 1 Å³ is 6.24 meV/GPa. It's the crystal's change of volume at a fixed number of sites. An atom's listed neighbours are only its nearest, and may leave out bonds that are over about a tenth longer. A charged defect's values depend on where its electrons go, and have the Fermi level tied to the valence band's top unless they name the conduction band. Where a strain splits either edge, dipoles and slopes take its mean, while the series takes the highest valence state and the lowest conduction one. Under biaxial strain the crystal is a film on the named plane with a free face, and under uniaxial stress a bar along the named direction with free sides, both by linear elasticity. Slopes are for the printed orientation under each equivalent plane or direction. The series takes at each sign the one that lowers the energy most, as if the defect could turn. Each charge is oriented and turned by itself, so the difference of two charges' printed slopes needn't be a level's. The values hold only for the printed form and its copies under the host's symmetry. Any form on an unlike site or along an unlike bond wasn't strained, though it can lie close in energy and have slopes of the other sign.", "notes": ["All the methods share a supercell and k-point that needn't have the host's symmetry. Where an unpaired electron has nearly equal orbitals to choose from, that can pick one or turn the dipole.", "r²SCAN has no value for the charge +1, since its spin was shared out differently."], "host_crystal": {"space_group": "Ia-3", "a_b_c_Å": {"HSE06": [10.139, 10.139, 10.139], "DD-r²SCAN": [10.079, 10.079, 10.079], "r²SCAN": [10.157, 10.157, 10.157], "HSEsol": [10.058, 10.058, 10.058]}, "volume_per_atom_Å3": {"HSE06": 13.03, "DD-r²SCAN": 12.8, "r²SCAN": 13.1, "HSEsol": 12.72}, "bulk_modulus_GPa": {"HSE06": 171, "DD-r²SCAN": 186, "r²SCAN": 169, "HSEsol": 183}, "elastic_constants_in_HSE06_GPa": {"C11": 260, "C12": 127, "C44": 67}, "band_gap_eV": {"HSE06": 2.64, "DD-r²SCAN": 3.67, "r²SCAN": 1.67, "HSEsol": 2.68}, "gap_under_pressure_meV_per_GPa": {"HSE06": 37.1, "DD-r²SCAN": 35.6, "r²SCAN": 33.7, "HSEsol": 34.7}, "dipole_to_add_per_unit_charge_for_the_conduction_band_in_HSE06_eV": [6.3, 6.3, 6.3, 0.0, 0.0, 0.0]}, "states": [{"charge": 1, "net_spin_μB": 1, "structure_in_HSE06": {"point_group_within_0.04_Å": "1", "in_words": "One Mg has 5 O at 2.06 to 2.21 Å and 1 F at 2.14 Å, and lies on a site of In, which in the perfect crystal has 6 neighbours at a mean 2.18 Å. One F has 1 Mg at 2.14 Å, 1 In at 2.23 Å and 2 In at 2.38 to 2.41 Å, and lies 0.16 Å from a site of O, which in the perfect crystal has 4 neighbours at a mean 2.18 Å. The largest moments, in μB, are 0.76 on O.", "nearest_atoms_Å": ["F 0.72 -0.39 -0.69", "Mg -0.72 0.40 0.69", "O -2.10 1.42 1.82", "O 0.27 -0.93 1.93", "O 0.63 1.82 1.51", "O -1.99 -0.96 -0.40", "O -1.49 1.66 -0.96", "In 1.89 0.48 -2.37", "In 1.52 -2.17 0.68", "In -0.78 -1.79 -1.96"]}, "Bader_charges_and_volumes_in_HSE06": "Mg +1.76 e and 4.9 Å³; F -0.85 e and 13.0 Å³; the perfect host's In +1.97 e and 12.1 Å³; the perfect host's O -1.32 e and 13.6 Å³", "elastic_dipole_eV": {"HSE06": [-2.1, -0.4, -2.3, -0.1, 0.1, -0.2], "DD-r²SCAN": [-2.1, -0.6, -2.4, -0.1, -0.2, -0.2], "HSEsol": [-2.7, -0.4, -3.2, -0.2, 0.5, -0.2]}, "relaxation_volume_Å3": {"HSE06": -1.5, "DD-r²SCAN": -1.5, "HSEsol": -1.8}, "relaxation_volume_with_the_Fermi_level_at_the_conduction_band_Å3": {"HSE06": 4.5, "DD-r²SCAN": 4.2, "HSEsol": 3.7}, "slopes_of_the_formation_energy": {"meV_per_%_of_biaxial_strain": {"(0 0 1)": {"HSE06": 2, "DD-r²SCAN": 3, "HSEsol": -1}, "(0 1 0)": {"HSE06": 40, "DD-r²SCAN": 39, "HSEsol": 54}, "(1 0 0)": {"HSE06": 6, "DD-r²SCAN": 8, "HSEsol": 9}}, "meV_per_%_of_strain_under_uniaxial_stress": {"[1 1 0], [0 1 1]": {"HSE06": 4, "DD-r²SCAN": 4, "HSEsol": 4}, "[1 -1 0]": {"HSE06": -2, "DD-r²SCAN": -2, "HSEsol": -3}, "[1 0 -1]": {"HSE06": 14, "DD-r²SCAN": 11, "HSEsol": 25}, "[1 0 1]": {"HSE06": 13, "DD-r²SCAN": 16, "HSEsol": 13}, "[0 1 -1]": {"HSE06": 0, "DD-r²SCAN": 2, "HSEsol": 1}}}}, {"charge": 0, "net_spin_μB": 0, "structure_in_HSE06": {"point_group_within_0.1_Å": "1", "in_words": "One Mg has 5 O at 2.07 to 2.15 Å and 1 F at 2.18 Å, and lies on a site of In, which in the perfect crystal has 6 neighbours at a mean 2.18 Å. One F has 1 Mg at 2.18 Å, 1 In at 2.22 Å and 2 In at 2.38 to 2.40 Å, and lies 0.16 Å from a site of O, which in the perfect crystal has 4 neighbours at a mean 2.18 Å.", "nearest_atoms_Å": ["F 0.75 -0.43 -0.67", "Mg -0.74 0.43 0.67", "O -2.09 1.36 1.94", "O 0.65 1.79 1.54", "O -1.96 -1.00 -0.36", "O -1.61 1.73 -0.80", "O 0.28 -0.96 1.95", "In 1.91 0.45 -2.35", "In 1.52 -2.21 0.70", "In -0.77 -1.82 -1.93"]}, "Bader_charges_and_volumes_in_HSE06": "Mg +1.76 e and 5.0 Å³; F -0.85 e and 13.2 Å³", "elastic_dipole_eV": {"HSE06": [-3.2, -3.7, -3.3, -0.7, -0.4, -0.1], "DD-r²SCAN": [-3.7, -4.1, -3.9, -0.7, -0.5, 0.0], "r²SCAN": [-3.7, -4.1, -3.9, -0.5, -0.4, 0.0], "HSEsol": [-3.5, -3.9, -3.6, -0.6, -0.4, 0.0]}, "relaxation_volume_Å3": {"HSE06": -3.2, "DD-r²SCAN": -3.4, "r²SCAN": -3.7, "HSEsol": -3.2}, "slopes_of_the_formation_energy": {"meV_per_%_of_biaxial_strain": {"(0 0 1)": {"HSE06": 36, "DD-r²SCAN": 39, "r²SCAN": 40, "HSEsol": 37}, "(0 1 0)": {"HSE06": 30, "DD-r²SCAN": 34, "r²SCAN": 34, "HSEsol": 31}, "(1 0 0)": {"HSE06": 39, "DD-r²SCAN": 43, "r²SCAN": 43, "HSEsol": 39}}, "meV_per_%_of_strain_under_uniaxial_stress": {"[1 1 0]": {"HSE06": 13, "DD-r²SCAN": 14, "r²SCAN": 14, "HSEsol": 13}, "[1 -1 0]": {"HSE06": 11, "DD-r²SCAN": 13, "r²SCAN": 13, "HSEsol": 12}, "[1 0 -1], [0 1 -1]": {"HSE06": 4, "DD-r²SCAN": 6, "r²SCAN": 7, "HSEsol": 5}, "[1 0 1]": {"HSE06": 16, "DD-r²SCAN": 18, "r²SCAN": 17, "HSEsol": 16}, "[0 1 1]": {"HSE06": 22, "DD-r²SCAN": 23, "r²SCAN": 22, "HSEsol": 22}}}}], "levels": [{"transition": "(+1/0)", "above_the_valence_band_eV": {"HSE06": 0.35, "DD-r²SCAN": 0.85, "HSEsol": 0.26}, "growth_of_its_distance_from_the_valence_band_meV_per_GPa": {"HSE06": -11, "DD-r²SCAN": -12, "HSEsol": -8}, "growth_of_its_distance_from_the_conduction_band_meV_per_GPa": {"HSE06": 48, "DD-r²SCAN": 47, "HSEsol": 43}}], "agreement_of_the_methods": "Each of the defect's volumes and slopes has 3 to 4 methods. Of the 16 that aren't close to zero, they agree on every sign, and their range is a median 15% of the largest size. They agree on the order of the charges' volumes.", "series_in_HSE06": {"hydrostatic_pressure": {"volume_change_%": [-1.5, 0.0, 1.5], "pressure_GPa": [2.66, 0.0, -2.47], "band_gap_eV": [2.734, 2.637, 2.543], "charge_+1": {"change_in_formation_energy_meV": [-30, 0, 20], "the_same_at_the_conduction_band_meV": [67, 0, -75], "mean_distance_from_Mg_to_its_5_nearest_O_Å": [2.107, 2.124, 2.141], "mean_distance_from_F_to_its_1_nearest_Mg_Å": [2.129, 2.141, 2.149]}, "charge_0": {"change_in_formation_energy_meV": [-56, 0, 47], "mean_distance_from_Mg_to_its_5_nearest_O_Å": [2.112, 2.127, 2.143], "mean_distance_from_F_to_its_1_nearest_Mg_Å": [2.169, 2.183, 2.196]}, "(+1/0)_above_the_valence_band_eV": [0.325, 0.35, 0.378]}, "biaxial_strain_on_(0 0 1)_unless_another_is_named": {"strain_%": [-2.0, -1.0, 0.0, 1.0, 2.0], "stress_GPa": [-5.54, -2.7, 0.0, 2.56, 4.99], "volume_change_per_unit_strain": 1.02, "band_gap_eV": [2.72, 2.685, 2.637, 2.558, 2.467], "rise_of_the_valence_top_beyond_its_mean_slope_meV": [38, 15, 0, 13, 33], "charge_+1": {"plane": ["(0 1 0)", "(0 1 0)", null, "(0 0 1)", "(0 0 1)"], "change_in_formation_energy_meV": [-100, -42, 0, 8, 11], "the_same_at_the_conduction_band_meV": [-18, 6, 0, -72, -160], "mean_distance_from_Mg_to_its_5_nearest_O_Å": [2.098, 2.11, 2.124, 2.134, 2.143], "mean_distance_from_F_to_its_1_nearest_Mg_Å": [2.145, 2.144, 2.141, 2.136, 2.129]}, "charge_0": {"plane": ["(1 0 0)", "(1 0 0)", null, "(0 1 0)", "(0 1 0)"], "change_in_formation_energy_meV": [-92, -42, 0, 25, 39], "mean_distance_from_Mg_to_its_5_nearest_O_Å": [2.114, 2.12, 2.127, 2.141, 2.157], "mean_distance_from_F_to_its_1_nearest_Mg_Å": [2.12, 2.151, 2.183, 2.176, 2.158]}, "(+1/0)_above_the_valence_band_eV": [0.358, 0.35, 0.35, 0.368, 0.378]}, "uniaxial_stress_along_[1 1 0]_unless_another_is_named": {"strain_%": [-1.0, 0.0, 1.0], "stress_GPa": [-1.81, 0.0, 1.74], "volume_change_per_unit_strain": 0.35, "band_gap_eV": [2.654, 2.637, 2.612], "rise_of_the_valence_top_beyond_its_mean_slope_meV": [5, 0, 3], "charge_+1": {"direction": ["[1 0 -1]", null, "[1 -1 0]"], "change_in_formation_energy_meV": [-17, 0, -2], "the_same_at_the_conduction_band_meV": [-1, 0, -27], "mean_distance_from_Mg_to_its_5_nearest_O_Å": [2.122, 2.124, 2.126], "mean_distance_from_F_to_its_1_nearest_Mg_Å": [2.127, 2.141, 2.144]}, "charge_0": {"direction": ["[0 1 1]", null, "[0 1 -1]"], "change_in_formation_energy_meV": [-24, 0, 3], "mean_distance_from_Mg_to_its_5_nearest_O_Å": [2.126, 2.127, 2.131], "mean_distance_from_F_to_its_1_nearest_Mg_Å": [2.161, 2.183, 2.185]}, "(+1/0)_above_the_valence_band_eV": [0.344, 0.35, 0.355]}}, "run_times": ["HSE06 relaxation and search for lower states of the perfect supercell, in the DFT code (160 atoms): 33 s on one H200.", "HSE06 relaxation and search for lower states, in the DFT code, 2 runs (160 atoms): 36 to 66 s each on one H100.", "HSE06 relaxations and searches for lower states under strain of the perfect supercell, in the DFT code (160 atoms): 53 s on one H100.", "HSE06 relaxations and searches for lower states under strain of the perfect supercell, in the DFT code, 7 runs (160 atoms): 51 to 116 s each on one H200.", "HSE06 relaxations and searches for lower states under strain, in the DFT code, 2 runs (160 atoms): 217 to 311 s each on one H100.", "DD-r²SCAN relaxation and search for lower states of the perfect supercell, in the DFT code (160 atoms): 50 s on one H100.", "DD-r²SCAN relaxation and search for lower states, in the DFT code, 2 runs (160 atoms): 51 to 107 s each on one H100.", "r²SCAN relaxation and search for lower states of the perfect supercell, in the DFT code (160 atoms): 91 s on 16 vCPUs (AMD EPYC).", "r²SCAN relaxation and search for lower states, in the DFT code, 2 runs (160 atoms): 91 to 693 s each on 16 vCPUs (AMD EPYC, Intel Xeon).", "HSEsol relaxation and search for lower states of the perfect supercell, in the DFT code (160 atoms): 105 s on one H200.", "HSEsol relaxation and search for lower states, in the DFT code, 2 runs (160 atoms): 55 to 93 s each on one H100."]}